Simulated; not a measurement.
{"reaction": "Nb(CH3O)5 + O → Nb(CH3O)4(HCHO) + OH", "what": "Abstraction in the gas: O takes H from C.", "about": "One reaction of two uncharged molecules in the gas. The first is a precursor for atomic layer or chemical vapour deposition, a fragment of one or the product of its earlier exchanges, and the other a co-reactant, etchant, by-product or radical that it may meet. Such reactions run where doses overlap, and are only analogues of those on a surface. The reaction was listed by rule, so the same pair may react faster in another way, and its molecules may never have been made. Each is taken as a monomer, though some, such as BH3 and many of Al's, dimerise. Formulas show which atoms are joined, and no multiple bonds.", "method": {"program": "PySCF 2.15.1, in Gaussian basis sets with density fitting. Elements beyond Kr have scalar-relativistic core potentials, and lighter ones no relativity.", "search": "The learned potential OrbMol-v2 searched each molecule's shapes, conformers and spins. It sought the path from random guesses with the bonds half made, and by drawing the free molecules together, and followed each saddle down on both sides. Isomers of one complex are taken to interconvert freely.", "structures": "The lowest few forms of each molecule and the lowest path's saddles were relaxed in ωB97X-D3(BJ), in def2-TZVP with def2-SVP on C and H. So were that path's intermediates, and the reactants' complex and the deepest one where the potential binds them by over 34 kJ/mol, in one whole spin. That functional also gave the harmonic vibrations (by finite differences), the dipoles, the Mayer bond orders and the Hirshfeld charges, whose free atoms are spherical, spin-restricted Hartree–Fock ones.", "energies": "Single points on those structures in def2-TZVPD, with no counterpoise correction. ωB97M-V is the main method, and each molecule has the spin that is lowest in it. Open shells are unrestricted, and so is a singlet saddle, pair's complex or molecule with a partly filled d shell, where ωB97X-D3(BJ) finds that lower. Those states were tested for stability only in that functional, from which the others start. The d⁰ molecules of Cr, Ru and Os were tested too, unless a doubt says otherwise, but are taken as open shells only where all four functionals prefer that by 8 kJ/mol or more, since exact exchange favours it. Other singlet molecules are restricted and untested. r²SCAN has no exact exchange, and usually puts barriers too low. Spin–orbit coupling is left out, but for the levels of free O, OH and halogen atoms, which are from separate first-order PBE0 runs in our DFT code.", "thermal_terms": "Ideal gases at 1 bar, of rigid rotors with unscaled harmonic vibrations, each in one conformer. The entropy of modes under about 100 cm⁻¹ is damped by Grimme's formula. All the methods share these terms.", "rates": "Transition-state theory from the free reactants over each saddle, with Eckart's tunnelling. That is in series with their meeting, as hard spheres 5 Å across, and with the products' parting, by detailed balance with such a meeting (or for a single product, with its falling apart at kT/h). They're forward rates, in the limit of high pressure, with any complex in a steady state. An error of 10 kJ/mol changes one eightfold at 300 °C. The shared entropies' error can be tenfold too, and isn't in the spread."}, "known_errors": ["Against measurements on small molecules, ωB97M-V missed three of our five marks. Its reaction enthalpies are off by 7 kJ/mol on average (8%) in 27 cases with no transition metal, which passed, and by 20 (24%) in 14 with one, which missed. Its 16 rates of abstraction are off threefold on average, which passed. Its 12 other rates are off twentyfold, and their changes between like cases by 106%, which missed. The worst are its only two of transition metals: Ti(NMe2)4 with NH3 is ten million times too slow, for no known reason, and Fe(CO)4 with H2, which changes spin, 20,000 times too fast. Its 20 activation energies are off by 7 kJ/mol (42%), which missed. In that order CCSD(T), which lacks that Ti case, is off by 6%, 16%, elevenfold, eightfold and 21%. Four more cases have no calculated rate. Nearly all the rates are of silanes and germanes, and none is of Mo, W, Ru, Rh or Ir, nor of an exchange between centres, a silylation, an addition to an oxo or a transfer of O.", "In 47 random cases with a rate, most of them small, a separate search from other random starts gave one over ten times higher in 1 (2%), by 300,000 times, and over ten times lower in 2.", "DFT refines only the potential's lowest saddle for a stage, unless that fails. "], "molecules": {"Nb(CH3O)5": {"spin": "singlet", "reacting_bonds": ["C–H 1.10 Å, order 0.96"], "charges_e": ["Nb +1.00", "C -0.03"], "dipole_D": 1.19, "symmetry_number": 1}, "O": {"spin": "triplet", "dipole_D": 0.0, "symmetry_number": 1}, "Nb(CH3O)4(HCHO)": {"spin": "doublet", "charges_e": ["Nb +1.00"], "dipole_D": 0.62, "symmetry_number": 1}, "OH": {"spin": "doublet", "reacting_bonds": ["O–H 0.98 Å, order 0.99"], "charges_e": ["O -0.17"], "dipole_D": 1.75, "symmetry_number": 1}}, "reaction_enthalpy_at_298_K_kJ_mol": {"ωB97M-V": -43.1, "PW6B95-D3(BJ)": -47.6, "PBE0-D3(BJ)": -53.0, "r²SCAN-D4": -71.2, "range": "28.1 kJ/mol, 52% of their mean size", "signs": "agree"}, "of_which_zero_point_kJ_mol": -16.7, "reaction_entropy_at_298_K_J_mol_K": 32.2, "ωB97M-V_reaction_free_energy_at_1_bar_kJ_mol": {"100 °C": -55.2, "200 °C": -58.7, "300 °C": -62.3, "400 °C": -66.1}, "paths": [{"whole_spin": "triplet", "tries": 224, "path": "The lowest found. A lower one may exist.", "stages": [{"saddle_between": "the reactants' complex and the products' complex, by descents on the potential, whose saddle is like this one", "imaginary_mode_cm-1": "543i", "enthalpy_over_the_free_reactants_at_298_K_kJ_mol": {"ωB97M-V": -30.6, "PW6B95-D3(BJ)": -44.8, "PBE0-D3(BJ)": -42.7, "r²SCAN-D4": -83.4, "range": "52.8 kJ/mol, 105% of their mean size", "signs": "agree"}, "of_which_zero_point_kJ_mol": -7.5, "entropy_at_298_K_J_mol_K": -144.1, "parting": ["C–H 1.21 Å, order 0.71"], "forming": ["O–H 1.47 Å, order 0.26"], "other_bonds_between_the_two": ["Nb–O 2.20 Å, order 0.51", "O–O 2.27 Å, order 0.22"], "charge_on_the_first_reactants_atoms_e": 0.18, "spin_on_them": 0.84, "structure_Å": "Nb 0.00 0.00 0.00; C -0.96 2.72 0.90; H -1.90 2.19 0.36; H -0.49 3.24 0.05; H -1.34 3.39 1.69; O -0.27 1.66 1.36; C -0.83 1.63 -2.46; H -1.13 0.73 -3.03; H -1.75 2.11 -2.08; H -0.34 2.34 -3.16; O 0.04 1.29 -1.42; C 2.96 0.67 -0.45; H 3.45 1.26 0.34; H 3.70 -0.04 -0.86; H 2.62 1.34 -1.25; O 1.87 -0.04 0.09; C -1.33 -2.53 -1.08; H -0.95 -3.26 -1.81; H -2.40 -2.34 -1.28; H -1.22 -2.95 -0.06; O -0.60 -1.33 -1.20; C -1.27 -1.23 2.58; H -1.56 -0.24 2.97; H -0.79 -1.81 3.38; H -2.18 -1.76 2.25; O -0.38 -1.07 1.51; O -2.05 0.72 0.31"}], "lowest_complexes_found": [{"what": "the products' complex", "enthalpy_over_the_free_reactants_at_298_K_kJ_mol": {"ωB97M-V": -135.2, "PW6B95-D3(BJ)": -148.9, "PBE0-D3(BJ)": -150.5, "r²SCAN-D4": -195.1, "range": "59.9 kJ/mol, 38% of their mean size", "signs": "agree"}, "entropy_at_298_K_J_mol_K": -123.6, "parting": ["C–H 2.43 Å, order 0.06"], "forming": ["O–H 0.97 Å, order 0.93"], "other_bonds_between_the_two": ["Nb–O 1.93 Å, order 1.04"], "charge_on_the_first_reactants_atoms_e": 0.39, "spin_on_them": 1.99}, {"what": "the reactants' complex", "enthalpy_over_the_free_reactants_at_298_K_kJ_mol": {"ωB97M-V": -58.8, "PW6B95-D3(BJ)": -73.3, "PBE0-D3(BJ)": -71.1, "r²SCAN-D4": -112.9, "range": "54.1 kJ/mol, 68% of their mean size", "signs": "agree"}, "entropy_at_298_K_J_mol_K": -119.4, "parting": ["C–H 1.10 Å, order 0.97"], "forming": ["O–H 2.71 Å, order 0.00"], "other_bonds_between_the_two": ["Nb–O 2.05 Å, order 0.69", "O–O 2.19 Å, order 0.27"], "charge_on_the_first_reactants_atoms_e": 0.19, "spin_on_them": 0.8}]}], "rates": {"°C": [100, 200, 300, 400], "log10_rate_constant_cm3_per_molecule_and_s": {"ωB97M-V": [-9.8, -10.3, -10.7, -11.0], "PW6B95-D3(BJ)": [-9.3, -9.3, -9.6, -9.9], "PBE0-D3(BJ)": [-9.3, -9.4, -9.7, -10.1], "r²SCAN-D4": [-9.2, -9.2, -9.2, -9.1], "range": [0.6, 1.1, 1.5, 1.9]}, "ωB97M-V_log10_chance_per_collision": [-0.5, -1.1, -1.6, -1.8], "ωB97M-V_limited_at_300_°C_by": "a saddle", "ωB97M-V_tunnelling_factor_at_the_highest_saddle": [1.0, 1.0, 1.0, 1.0]}, "doubts": ["Some of these results are doubtful; see the notes after them."], "notes_on_the_results": {"doubts": ["Its highest saddle lies below the free reactants in electronic energy, where transition-state theory overstates the rate. No barrier was sought on the way into the complex before it."]}, "run_times": ["search over shapes, conformers and spins, with the learned potential OrbMol-v2, 2 runs (25 to 26 atoms): 125 to 207 s each on 16 vCPUs (AMD EPYC).", "ωB97X-D3(BJ) relaxations and vibrations, and single points in four functionals, in PySCF, 2 runs (25 to 26 atoms): 2,175 to 5,722 s each on 16 vCPUs (AMD EPYC).", "ωB97X-D3(BJ) relaxations and vibrations, and single points in four functionals, in PySCF, 2 runs (1 to 2 atoms): 5 to 7 s each on 4 vCPUs (AMD EPYC).", "search over shapes, conformers and spins, with the learned potential OrbMol-v2 (2 atoms): 9 s on 4 vCPUs (Intel Xeon).", "search for a reaction's path, with the learned potential OrbMol-v2, 2 runs (27 atoms): 1,243 to 1,430 s each on 16 vCPUs (AMD EPYC).", "ωB97X-D3(BJ) saddle search and vibrations, and single points in four functionals, in PySCF (27 atoms): 6,541 s on 16 vCPUs (AMD EPYC).", "ωB97X-D3(BJ) relaxation of a complex, its vibrations, and single points in four functionals, in PySCF, 2 runs (27 atoms): 6,765 to 6,943 s each on 16 vCPUs (AMD EPYC, Intel Xeon)."]}